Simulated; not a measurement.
{"material": "F-43m BN(110) on Fm-3m RaF₂(110)", "family": "junctions of semiconductors and insulators", "design": {"substrate": "RaF2", "film": "BN F-43m", "fit": 1}, "method": "One abrupt interface between two stoichiometric slabs in vacuum, at 0 K, with the film strained to the substrate. Indices are on the axes of each space group's standard setting. Each crystal was relaxed beforehand in r²SCAN+rVV10 in VASP. The learned potential PET-MAD ranked its faces and endings, and with D3 chose the arrangement, and but for magnetic metals and some other magnets set the film's thinning and inner displacements and each slab's far face, which DFT holds as they are. r²SCAN+rVV10 in our DFT code (PAW, 480 eV, dipole correction) relaxed up to 6 Å on each side of the interface, and the same atoms of each slab alone, for up to three pairs of endings. The values are those of the pair with the highest work of separation less the cost of its two cuts, which is the potential's less what the bare slabs gain in DFT. Band edges are those of the unstrained bulk crystals in HSE06, plus any spin–orbit shift from r²SCAN in VASP, lined up by the atoms' potentials in each slab's middle, and followed to the interface along any field there.", "check_against_measurements": {"summary": "The valence offsets were compared with published measurements on 103 pairs, whatever face was measured, and the conduction offsets on 40, many of them derived from measured gaps. They were 0.91 and 0.93 eV off (root mean square). Half of the valence offsets were within 0.38 eV, but 19 missed by over 1 eV, and the worst by 3.9 eV. Sorted afterwards, those with a face that is said to be made neutral by a partly filled plane, or with a warning of a field, did no better than predicting no change, and those with a gap of over 6 eV were about 1.2 eV off. The work and the dipole are unchecked. About a fifth of the library was added after this comparison: most of its magnets, ordered alloys and semimetals, every crystal of over 24 atoms, and those with Pr, Nd or a noble gas.", "properties": {"valence offset": {"bar": "missed, with a mean error in a change of 0.92 eV, against a bar of 0.35 and 1.76 for predicting no change", "least_change_taken_as_resolved": "0.95 eV"}, "conduction offset": {"bar": "missed, with a mean error in a change of 0.70 eV, against a bar of 0.35 and 1.42 for predicting no change", "least_change_taken_as_resolved": "0.95 eV"}}}, "known_limit": "Our DFT code often warns that a k-mesh, which is shifted off Γ, lacks the crystal's symmetry. For 107 bulk crystals with that warning, the HSE06 gaps were within 0.1 eV of VASP's. Its effect on the slabs is untested.", "warnings": ["Nothing tests how far the two crystals would react in time, or whether this interface could be grown. Other faces, endings or oxygen contents can give very different values."], "caution": "Some of these results are doubtful; see the notes after them.", "substrate": {"formula": "RaF2", "space_group": "Fm-3m", "lattice_lengths_A": [6.355, 6.355, 6.355], "face": "(110)", "cells_in_the_ending": 1, "outer_planes_before_relaxing": "RaF₂, RaF₂ at 2.2 Å", "on_the_relaxed_bare_face": "each element's outermost atom lies at a depth of 0.0 Å for F and 0.0 Å for Ra", "hse06_gap_eV": 7.8, "r2scan_rvv10_gap_without_spin_orbit_coupling_eV": 6.5, "spin_orbit_coupling_included": true, "bare_ionisation_energy_eV": 7.79, "bare_electron_affinity_eV": -0.01}, "film": {"formula": "BN", "space_group": "F-43m", "lattice_lengths_A": [3.611, 3.611, 3.611], "face": "(110)", "cells_in_the_ending": 1, "outer_planes_before_relaxing": "BN, BN at 1.3 Å, BN at 2.6 Å", "on_the_relaxed_bare_face": "each element's outermost atom lies at a depth of 0.0 Å for N and 0.2 Å for B", "note": "The lattice lengths are the unstrained crystal's, and the bare levels the strained film's.", "hse06_gap_eV": 5.79, "r2scan_rvv10_gap_without_spin_orbit_coupling_eV": 4.96, "spin_orbit_coupling_included": false, "bare_ionisation_energy_eV": 8.03, "bare_electron_affinity_eV": 2.23}, "fit": "3 cells of BN(110) on 1 of RaF₂(110), with [1-1-2] along [1-10], in 28.6 Å² and 93 atoms; the film is strained by +1.6% and +1.6% in the plane and −0.2% along its normal", "values": {"valence_offset_eV": 2.51, "conduction_offset_eV": 0.5, "work_of_separation_J_per_m2": 0.85, "shortest_distance_across_A": 1.48, "interface_dipole_eV": 2.74, "alignment": "staggered (type II), with the lower conduction edge in RaF₂ and the higher valence edge in BN"}, "standard_errors": {}, "definitions": {"valence_offset_eV": "The film's valence edge less the substrate's.", "conduction_offset_eV": "The film's conduction edge less the substrate's.", "work_of_separation_J_per_m2": "The energy to part the interface into two relaxed slabs, with the film still strained.", "shortest_distance_across_A": "The shortest distance between an atom of the substrate and one of the film.", "interface_dipole_eV": "How far joining raises the film's levels against the substrate's, from where a common vacuum level puts them."}, "search": ["the learned potential PET-MAD, with D3's dispersion, relaxed 32 placings, and has a work of separation of 1.21 J/m² for this one", "RaF₂ ends, before relaxing and in one cell of its face, in RaF₂, RaF₂ at 2.2 Å", "BN ends, before relaxing and in one cell of its face, in BN, BN at 1.3 Å, BN at 2.6 Å"], "other_endings": [], "bonding": "shortest distance across 1.48 Å (B–F, the film's atom first); contacts within 1.17 times their covalent radii and 0.7 Å of both atoms' shortest: B–F 3.5 per nm² at 1.48 Å, N–Ra 7.0 per nm² at 3.01–3.04 Å, B–Ra 3.5 per nm² at 3.11 Å", "structure": {"cell_A": [[4.494, 0.0, 0.0], [0.0, 6.355, 0.0], [0.0, 0.0, 48.0]], "symbols": "Ra F F Ra F F Ra F F Ra F F Ra F F Ra F F Ra F F Ra F F Ra F F B N B N B N B N B N B N B N B N B N B N B N B N B N B N B N B N B N B N B N B N B N B N B N B N B N B N B N B N B N B N B N B N B N", "substrate_atoms": 27, "positions_from_the_learned_potential_A": [[4.47, 0.01, 7.35], [2.22, 1.49, 7.45], [2.22, 4.89, 7.48], [2.24, 3.18, 9.53], [4.49, 4.8, 9.61], [4.49, 1.55, 9.6], [0.0, 0.0, 11.92], [2.25, 1.59, 11.92], [2.25, 4.77, 11.92], [2.25, 3.18, 14.16], [0.0, 4.77, 14.16], [0.0, 1.59, 14.16], [0.0, 0.0, 16.41], [2.25, 1.59, 16.41], [2.25, 4.77, 16.41], [2.25, 3.18, 18.66], [0.0, 4.77, 18.66], [0.0, 1.59, 18.66], [0.0, 0.01, 21.01], [2.25, 1.56, 20.79], [2.26, 4.73, 20.89], [2.26, 3.18, 23.33], [0.02, 4.8, 23.18], [0.01, 1.83, 22.9], [0.02, 6.2, 25.51], [2.24, 0.71, 24.27], [2.26, 4.6, 25.54], [1.57, 5.08, 40.43], [1.79, 0.16, 40.65], [0.97, 0.74, 39.45], [4.0, 0.19, 39.43], [3.22, 0.74, 38.11], [1.73, 0.2, 38.12], [0.98, 0.73, 36.86], [3.97, 0.2, 36.86], [1.73, 4.97, 35.58], [1.73, 0.2, 35.58], [0.98, 0.73, 34.31], [3.97, 0.2, 34.31], [3.22, 0.73, 33.04], [1.73, 0.2, 33.04], [0.98, 0.73, 31.76], [3.97, 0.2, 31.76], [3.22, 0.74, 30.53], [1.73, 0.2, 30.49], [0.99, 0.73, 29.21], [4.01, 0.17, 29.18], [3.07, 0.84, 28.22], [1.8, 0.15, 27.94], [3.07, 0.84, 40.43], [3.28, 2.28, 40.65], [2.47, 2.85, 39.45], [1.0, 2.31, 39.43], [0.23, 2.85, 38.11], [3.22, 2.32, 38.12], [2.48, 2.85, 36.86], [0.98, 2.32, 36.86], [3.22, 0.73, 35.58], [3.22, 2.32, 35.58], [2.48, 2.85, 34.31], [0.98, 2.32, 34.31], [0.23, 2.85, 33.04], [3.22, 2.32, 33.04], [2.48, 2.85, 31.76], [0.98, 2.32, 31.76], [0.23, 2.85, 30.52], [3.23, 2.32, 30.49], [2.49, 2.84, 29.19], [1.01, 2.3, 29.18], [0.09, 2.95, 28.19], [3.31, 2.26, 27.94], [0.07, 2.96, 40.43], [0.29, 4.4, 40.65], [3.97, 4.97, 39.45], [2.5, 4.42, 39.43], [1.72, 4.97, 38.11], [0.23, 4.44, 38.12], [3.97, 4.97, 36.86], [2.48, 4.44, 36.86], [0.23, 2.85, 35.58], [0.23, 4.44, 35.58], [3.97, 4.97, 34.31], [2.48, 4.44, 34.31], [1.73, 4.97, 33.04], [0.23, 4.44, 33.04], [3.97, 4.97, 31.76], [2.48, 4.44, 31.76], [1.73, 4.97, 30.52], [0.24, 4.44, 30.49], [3.99, 4.96, 29.2], [2.52, 4.41, 29.18], [1.61, 5.05, 28.19], [0.31, 4.39, 27.94]], "relaxed_positions_A": [[4.47, 0.01, 7.35], [2.22, 1.49, 7.45], [2.22, 4.89, 7.48], [2.24, 3.18, 9.53], [4.49, 4.8, 9.61], [4.49, 1.55, 9.6], [0.0, 0.0, 11.92], [2.25, 1.59, 11.92], [2.25, 4.77, 11.92], [2.25, 3.18, 14.16], [0.0, 4.77, 14.16], [0.0, 1.59, 14.16], [0.0, 0.0, 16.41], [2.25, 1.59, 16.41], [2.25, 4.77, 16.41], [2.25, 3.18, 18.66], [0.0, 4.77, 18.66], [0.0, 1.59, 18.66], [-0.01, -0.0, 20.95], [2.24, 1.61, 20.89], [2.24, 4.72, 20.94], [2.23, 3.11, 23.12], [-0.02, 4.66, 23.2], [-0.03, 1.74, 23.07], [-0.04, 6.33, 25.2], [2.19, 0.43, 24.0], [2.27, 4.66, 26.24], [1.6, 5.14, 40.03], [1.82, 0.22, 40.24], [1.01, 0.79, 39.04], [4.03, 0.24, 39.03], [3.26, 0.79, 37.7], [1.76, 0.26, 37.72], [1.01, 0.79, 36.45], [4.01, 0.26, 36.45], [1.76, 5.02, 35.18], [1.76, 0.26, 35.18], [1.01, 0.79, 33.91], [4.01, 0.26, 33.91], [3.26, 0.79, 32.63], [1.76, 0.26, 32.63], [1.01, 0.79, 31.36], [4.01, 0.26, 31.36], [3.25, 0.79, 30.11], [1.76, 0.26, 30.09], [1.01, 0.79, 28.77], [4.02, 0.24, 28.78], [3.08, 0.91, 27.83], [1.8, 0.26, 27.56], [3.1, 0.9, 40.03], [3.32, 2.34, 40.24], [2.51, 2.91, 39.04], [1.03, 2.36, 39.03], [0.26, 2.91, 37.7], [3.26, 2.38, 37.72], [2.51, 2.91, 36.45], [1.01, 2.38, 36.45], [3.26, 0.79, 35.18], [3.26, 2.38, 35.18], [2.51, 2.91, 33.91], [1.01, 2.38, 33.91], [0.26, 2.91, 32.63], [3.26, 2.38, 32.63], [2.51, 2.91, 31.36], [1.01, 2.38, 31.36], [0.25, 2.92, 30.11], [3.25, 2.38, 30.09], [2.49, 2.93, 28.77], [1.02, 2.38, 28.79], [0.1, 3.03, 27.79], [3.32, 2.33, 27.56], [0.11, 3.02, 40.03], [0.32, 4.46, 40.24], [4.0, 5.03, 39.04], [2.53, 4.48, 39.03], [1.76, 5.03, 37.7], [0.26, 4.5, 37.72], [4.01, 5.02, 36.45], [2.51, 4.49, 36.45], [0.26, 2.91, 35.18], [0.26, 4.49, 35.18], [4.01, 5.02, 33.91], [2.51, 4.49, 33.91], [1.76, 5.02, 32.63], [0.26, 4.49, 32.63], [4.01, 5.02, 31.36], [2.51, 4.49, 31.36], [1.76, 5.02, 30.08], [0.26, 4.5, 30.1], [4.0, 5.01, 28.77], [2.52, 4.49, 28.79], [1.72, 5.05, 27.55], [0.29, 4.46, 27.57]], "largest_force_eV_per_A": 0.068}, "notes_on_the_results": {"warnings": ["The joined cell has rearranged, moving an atom of F in RaF₂ by 1.8 Å, and another search could end elsewhere."]}, "run_times": ["structure search with the learned potential PET-MAD and D3 (93 atoms): 233 s on 16 vCPUs (Intel Xeon).", "r²SCAN+rVV10 potentials and edges of a bulk crystal in our DFT code (3 atoms): 5 s on 16 vCPUs (AMD EPYC).", "HSE06 band edges of a bulk crystal in our DFT code (3 atoms): 33 s on 16 vCPUs (AMD EPYC).", "r²SCAN+rVV10 potentials and edges of a bulk crystal in our DFT code (2 atoms): 5 s on 16 vCPUs (AMD EPYC).", "HSE06 band edges of a bulk crystal in our DFT code (2 atoms): 6 s on 16 vCPUs (AMD EPYC).", "r²SCAN+rVV10 relaxation of a slab in our DFT code, 4 runs (27 to 93 atoms): 97 to 1,294 s each on 16 vCPUs (AMD EPYC).", "r²SCAN+rVV10 single point of a slab in our DFT code, 2 runs (27 to 93 atoms): 34 to 294 s each on 16 vCPUs (AMD EPYC, Intel Xeon).", "r²SCAN+rVV10 relaxation of a slab in our DFT code (66 atoms): 54 s on 16 vCPUs (AMD EPYC).", "r²SCAN+rVV10 single point of a slab in our DFT code (66 atoms): 20 s on 16 vCPUs (AMD EPYC)."]}